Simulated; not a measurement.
{"series": "Pairs of Mg on a site of Hf with a defect on a site of O in monoclinic HfO2, at the charge 0", "what_changes": "the partner", "about": "These values are gathered from the members' own records, and the series may have further members that aren't given here. A pair of members is compared in the methods that have both. The methods disagree on it if two put it in opposite orders, each by more than any stated margin, and it's otherwise too close to tell if one is within that margin. Signs are counted likewise. A percentage is null where the mean size is within the margin. Agreement between methods doesn't show that they're right.", "quantities": [{"quantity": "the relaxation volume, in Å³", "methods_and_checks": ["Plane-wave PAW DFT, from supercells' stresses, with each method on its own lattice. Against measurements, and as a share of their mean size, HSE06 missed the volumes of 12 dopants in Si, Ge, GaAs and diamond by 20% on average, the pressure shifts of 16 levels in Si, Ge, GaAs and InP by 19%, and the traceless dipoles of 6 defects in Si and diamond by 26%, with every clear sign right. Most of those levels' shifts are largely the band's own. No other host was checked, and so no oxide or nitride."], "members": [{"member": "C on a site of O", "HSE06": 1.4, "DD-r²SCAN": 2.8, "r²SCAN": 2.7}, {"member": "N on a site of O", "HSE06": 0.6, "DD-r²SCAN": 1.7, "r²SCAN": 1.5}, {"member": "S on a site of O", "HSE06": 7.6, "DD-r²SCAN": 9.8, "r²SCAN": 9.6}, {"member": "a vacancy of O", "HSE06": -1.7, "DD-r²SCAN": -1.4, "r²SCAN": -1.4}], "agreement": {"margin": 0.7, "all methods": {"on_each_member's_sign": {"agree": 3, "disagree": 0, "too_close_to_tell": 1}, "on_each_pair's_order": {"agree": 6, "disagree": 0}}, "DD-r²SCAN against HSE06": {"on_each_member's_sign": {"agree": 3, "disagree": 0, "too_close_to_tell": 1}, "on_each_pair's_order": {"agree": 6, "disagree": 0}, "mean_difference": 1.25, "mean_absolute_difference_as_percent_of_the_mean_size": 44.2, "mean_absolute_difference_in_changes_between_members_as_percent_of_their_mean_size": 20.9}, "r²SCAN against HSE06": {"on_each_member's_sign": {"agree": 3, "disagree": 0, "too_close_to_tell": 1}, "on_each_pair's_order": {"agree": 6, "disagree": 0}, "mean_difference": 1.12, "mean_absolute_difference_as_percent_of_the_mean_size": 39.8, "mean_absolute_difference_in_changes_between_members_as_percent_of_their_mean_size": 19.2}}}]}